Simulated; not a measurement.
{"series": "Pairs of W on a site of In with a defect on a site of Zn in crystalline InGaZnO4 with Ga and Zn ordered, at the charge +1", "what_changes": "the partner", "about": "These values are gathered from the members' own records, and the series may have further members that aren't given here. A pair of members is compared in the methods that have both. The methods disagree on it if two put it in opposite orders, each by more than any stated margin, and it's otherwise too close to tell if one is within that margin. Signs are counted likewise. A percentage is null where the mean size is within the margin. Agreement between methods doesn't show that they're right.", "quantities": [{"quantity": "the relaxation volume with the Fermi level tied to the conduction band's edge, in Å³", "methods_and_checks": ["Plane-wave PAW DFT, from supercells' stresses, with each method on its own lattice. Against measurements, and as a share of their mean size, HSE06 missed the volumes of 12 dopants in Si, Ge, GaAs and diamond by 20% on average, the pressure shifts of 16 levels in Si, Ge, GaAs and InP by 19%, and the traceless dipoles of 6 defects in Si and diamond by 26%, with every clear sign right. Most of those levels' shifts are largely the band's own. No other host was checked, and so no oxide or nitride."], "members": [{"member": "Li on a site of Zn", "HSE06": 1.3, "DD-r²SCAN": 1.0, "r²SCAN": 0.7}, {"member": "a vacancy of Zn", "HSE06": 1.4, "DD-r²SCAN": 0.5, "r²SCAN": 0.1, "HSEsol": 0.3}], "agreement": {"margin": 0.7, "all methods": {"on_each_member's_sign": {"agree": 0, "disagree": 0, "too_close_to_tell": 2}, "on_each_pair's_order": {"agree": 0, "disagree": 0, "too_close_to_tell": 1}}, "DD-r²SCAN against HSE06": {"on_each_member's_sign": {"agree": 1, "disagree": 0, "too_close_to_tell": 1}, "on_each_pair's_order": {"agree": 0, "disagree": 0, "too_close_to_tell": 1}, "mean_difference": -0.6, "mean_absolute_difference_as_percent_of_the_mean_size": 44.4, "mean_absolute_difference_in_changes_between_members_as_percent_of_their_mean_size": null}, "r²SCAN against HSE06": {"on_each_member's_sign": {"agree": 0, "disagree": 0, "too_close_to_tell": 2}, "on_each_pair's_order": {"agree": 0, "disagree": 0, "too_close_to_tell": 1}, "mean_difference": -0.95, "mean_absolute_difference_as_percent_of_the_mean_size": 70.4, "mean_absolute_difference_in_changes_between_members_as_percent_of_their_mean_size": null}}}]}